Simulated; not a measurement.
{"property": "local vibrational modes of a defect", "host": "litharge-type SnO", "formula": "SnO", "defect": "N on a site of O paired with a vacancy of O", "symbol": "N_O–v_O", "charge": "+1", "space_group_of_the_host": "P4/nmm", "series": ["Local modes of N on a site of O paired with another defect, in litharge-type SnO", "Local modes of N_O–v_O in litharge-type SnO, by charge", "Local modes of N_O–v_O(+1) across hosts"], "method": "Every value is calculated by DFT, and not measured, in the plane-wave PAW program VASP 6.6.1, and is in the meta-GGA r²SCAN unless it's under another method's name. The cell has 72 sites, on the lattice of r²SCAN in our DFT code, with one mean-value k-point, a cutoff of 500 eV and the PAW files N_GW_new, O_GW_new and Sn_d. Its charge has a uniform background, and its forces no correction for that. Each run began with a rough one in PBEsol, from neutral atoms, whose mismatch in charge can set off a BRMIX warning there. The form and spin that it starts from were the lowest at this charge in HSE06, in a search of many sites, shapes and spins in our DFT code, on an earlier build, in which this charge is stable for some Fermi levels. That leaves out states whose carrier spreads into the host's bands. Such a search misses a lower form in about 4% of cases. r²SCAN relaxed that start, and moved the light atom (N#1) by ±0.02 Å along three axes. The other force constants began as the perfect supercell's in r²SCAN, with guessed springs for new bonds. Those that a local mode needs were then calculated, by further moves along it, until at least 95% of it lay along calculated moves. That analysis is by our own code. To compare methods, the screened hybrid HSE06 and the GGAs PBEsol and RPBE were each set to relax the defect in that cell, and to move it there along the highest of those modes, up to three (only the highest of a degenerate set), allowing for a small change in their shape. All keep that one lattice. Each method's own would change its values. There is no dispersion term, spin–orbit coupling, temperature or zero-point expansion of the lattice.", "lab_check": "For modes of heavier atoms, r²SCAN passed a check against 45 measured lines in semiconductors, with none in an oxide. It found no mode for one. Its harmonic values of the rest were 2.0% off on average and 9% at worst, and its changes between defects in one host were 8% off, with the right sign in 269 of the 270 that were over 3%. HSE06 was about 2% off, and PBEsol and RPBE 3 to 4% too low. Over both H and heavier atoms, 45 isotope shifts were 4.6% off. Most of the measured lines were read in abstracts, reviews and tables, and no mode in a gap of the host's bands was among them.", "known_error": "In 95 defects in oxides, nitrides and other crystals with wide gaps, a cell of about twice this size changed local modes by 0.5% on average and 2.6% at most, but for one that relaxed otherwise. A 2×2×2 k-mesh changed those of about 120 defects by 0.2% on average and 3% at most. Harder PAW files at 950 eV changed 115 defects' modes by 0.5% on average and 7% at most. Moving every atom changed three defects' by at most 0.2%. A mode near a band's edge can count as local in one cell and not in another, and one can be missed if it's weakly localised, above all in a gap, or if it lies mostly on a displaced neighbour. Under 1,000 cm⁻¹ HSE06's values, which come from its forces, are now and then rough. ", "definitions": "A local mode here lies outside the perfect crystal's phonon bands (over 1% above their top, or in a gap and 2.5% clear of them), and has at least 30% of its kinetic energy on the light atoms and their neighbours. The defect's other atoms may have modes of their own, which are given apart, and only where they were calculated and lie over 2% above the bands. The point group is that of the atoms within about 3 Å of the defect, to 0.05 Å. Modes that it makes degenerate are given as one, at their mean, since the cell's shape and its k-points can split them, and can lower the point group too. Wavenumbers are harmonic unless they're called anharmonic, and are for each element's commonest isotope. Whether a mode shows in infrared absorption or Raman scattering isn't calculated. A light atom's force constants and own wavenumbers are with every other atom held, along its three principal axes, and aren't lines of a spectrum. Its quartiles are those of the wavenumbers among which its kinetic energy along that axis is shared once all atoms move. Inside the host's bands these are rough, since they rest mostly on the perfect crystal's force constants, and are no sharp lines. A small v is a vacancy.", "notes": ["The perfect host's force constants were calculated with the PAW file Sn_d_GW in place of Sn_d."], "structure_in_r²SCAN": {"shape": "One N lies on a 4-fold site of O, with 4 Sn at 2.15 to 2.25 Å and 1 O at 2.78 Å. A 4-fold site of O is empty, 2.50 Å from the N.", "point_group": "C1", "atoms_Å": {"N#1": "0.000 0.000 0.000", "Sn#2": "-1.721 0.280 -1.252", "Sn#3": "0.248 -1.736 1.254", "Sn#4": "0.098 1.904 1.174", "Sn#5": "1.957 0.058 -1.100", "O#6": "2.082 -1.841 0.131", "O#7": "-1.863 2.107 -0.123"}, "largest_force_left_eV/Å": 0.006}, "electrons_in_r²SCAN": {"net_spin_μB": 0, "least_gap_within_one_spin_at_the_k_point_eV": 0.78, "energies_of_other_net_spins_above_it_unrelaxed_eV": {"2 μB": 0.73}}, "top_of_the_host's_phonon_bands_in_r²SCAN": "535 cm⁻¹, from the force constants of a perfect cell of 120 sites. Those lack the long-range field of the longest longitudinal optical waves, which may lie higher, or in a gap. Without that field a gap among the optical bands can also close, and a mode in it then isn't listed.", "local_modes": [{"r²SCAN_wavenumber_cm⁻¹": 594, "degeneracy": 1, "lies": "11% above the host's phonon bands", "shares_of_its_kinetic_energy": {"N#1": 0.72, "O#6": 0.09, "O#7": 0.07}, "moves_for_a_longest_of_1": {"N#1": "0.65 -0.60 0.47", "O#6": "-0.30 0.13 0.05", "O#7": "-0.11 0.27 0.06"}, "changes_of_bonds_with_those_moves": {"N#1–Sn#2": 0.92, "N#1–Sn#3": -0.87, "N#1–Sn#4": 0.23, "N#1–Sn#5": -0.33}, "direction_of_N#1's_move": "62° from the c axis", "isotopes_in_r²SCAN": [{"change": "¹⁵N in place of ¹⁴N at N#1", "wavenumber_cm⁻¹": 580, "shift_cm⁻¹": -13.8}], "by_method_cm⁻¹": {"r²SCAN": 594, "HSE06": 596, "PBEsol": 573, "RPBE": 581}, "methods'_range_as_%_of_their_mean": 3.8}], "light_atoms_in_r²SCAN": [{"atom": "N#1", "neighbours_Å": {"Sn#2": 2.147, "Sn#3": 2.155, "Sn#4": 2.239, "Sn#5": 2.246}, "principal_axes": [{"axis": "-0.65 0.59 -0.47", "force_constant_eV/Å²": 15.7, "own_wavenumber_cm⁻¹": 553, "quartiles_cm⁻¹": [520, 590, 590]}, {"axis": "0.60 0.78 0.16", "force_constant_eV/Å²": 9.23, "own_wavenumber_cm⁻¹": 423, "quartiles_cm⁻¹": [380, 430, 480]}, {"axis": "-0.47 0.18 0.87", "force_constant_eV/Å²": 8.95, "own_wavenumber_cm⁻¹": 417, "quartiles_cm⁻¹": [400, 430, 450]}]}], "bonds_by_method_Å": {"mean from N#1 to Sn#2 and Sn#3": {"r²SCAN": 2.151, "HSE06": 2.147, "PBEsol": 2.151, "RPBE": 2.158}}, "host_crystal": {"primitive_cell_Å": ["3.8079 0.0000 0.0000", "0.0000 3.8079 0.0000", "0.0000 0.0000 4.9387"], "supercell_matrices": {"72 sites": [[-1, 1, -2], [3, 0, 0], [-1, -3, 0]]}}, "run_times": ["r²SCAN relaxation, force constants and local modes, in VASP, in the small cell (71 atoms): 2,229 s on 16 vCPUs (AMD EPYC).", "HSE06 relaxation and displacements, in VASP, in the small cell (71 atoms): 3,131 s on 32 vCPUs (Intel Xeon).", "PBEsol relaxation and displacements, in VASP, in the small cell (71 atoms): 673 s on 16 vCPUs (AMD EPYC).", "RPBE relaxation and displacements, in VASP, in the small cell (71 atoms): 1,042 s on 16 vCPUs (AMD EPYC).", "r²SCAN single point at another spin, in VASP, in the small cell (71 atoms): 463 s on 16 vCPUs (Intel Xeon)."]}